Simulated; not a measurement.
{"formula": "Re3HS4", "space_group": "C2/m", "property": "effective masses", "method": {"name": "r²SCAN without spin–orbit coupling or phonons, as the bare bands' conductivity masses, averaged over each edge's carriers at 300 K", "program": "The DFT code and BoltzTraP2 26.3.1", "known_error": "In our tests against HSE06 with spin–orbit coupling, r²SCAN's mean masses were 8% off for the electrons of 12 semiconductors and 13% off for the holes of nine, which were mostly too light."}, "notes": ["A carrier's mass is the harmonic mean over directions.", "The distance to the next band is the least at one k-point, among the states within 0.1 eV of the edge.", "Spin–orbit coupling on its heavy atoms can change the masses markedly.", "Coordinates of k are in the reciprocal axes of the conventional cell.", "The remaining notes are on the crystal's structure and ground state.", "The gap in r²SCAN is typically 20 to 30% too narrow, by our tests.", "With spin–orbit coupling a gap in r²SCAN is usually too narrow, so it needn't be nearer the real one than the gap without."], "structure": {"cell": {"a": 10.126, "b": 10.364, "c": 6.4, "beta": 111.24}, "sites": [["Re", "4i", 0.0731, 0, 0.3071], ["Re", "8j", 0.1265, 0.1257, 0.9975], ["H", "4e", 0.25, 0.25, 0], ["S", "4i", 0.1823, 0, 0.7247], ["S", "4i", 0.3021, 0, 0.2786], ["S", "8j", 0.0679, 0.2319, 0.2833]], "relaxed_in": "r²SCAN", "starting_structure": "a guess, made by putting other elements into another crystal's structure, and relaxing or resizing it with learned potentials"}, "values": {"electron_mass_mₑ": 0.63, "electron_masses_by_direction_mₑ": {"at 15° from the normal to the bc plane": 0.35, "at 15° from c": 0.9, "along b": 1.2}, "electron_density_of_states_mass_mₑ": 0.69, "effective_density_of_conduction_states_at_300_K_per_cm3": 1.4e+19, "conduction_bottom_at": "zone-boundary point k = (0, 0, 0.5)", "distance_to_the_next_conduction_band_eV": 0.46, "hole_mass_mₑ": 3.0, "hole_masses_by_direction_mₑ": {"at 8° from [10−1]": 2.5, "along b": 2.8, "at 19° from [101]": 4.0}, "hole_density_of_states_mass_mₑ": 3.0, "effective_density_of_valence_states_at_300_K_per_cm3": 1.3e+20, "valence_top_at": "zone-boundary point k = (0, 1, 0)", "distance_to_the_next_valence_band_eV": 0.04}, "ground_state": {"method": "r²SCAN", "program": "dft", "energy_above_hull_meV_per_atom": 0, "magnetic_order": "none"}, "run_times": {"this_property": ["r²SCAN single point with band energies, 6 runs (16 atoms, 36 k-points): from 6 s (bands at 62 k-points) to 33 s (bands at 320 k-points) on 16 vCPUs, summing to 1.9 min.", "BoltzTraP2, band interpolation and Boltzmann transport (16 atoms, 5 bands, 618 irreducible k-points): 21 s on 4 vCPUs (AMD EPYC).", "Together these used 33 vCPU-minutes."]}}